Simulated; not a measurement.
{"material": "R-3m Sb₂Te₃(0001) on C2/m In₂Ge₂O₇(010)", "family": "junctions of semiconductors and insulators", "design": {"substrate": "In2Ge2O7", "film": "Sb2Te3", "fit": 1}, "method": "One abrupt interface between two stoichiometric slabs in vacuum, at 0 K, with the film strained to the substrate. Indices are on the axes of each space group's standard setting. Each crystal was relaxed beforehand in r²SCAN+rVV10 in VASP. The learned potential PET-MAD ranked its faces and endings, and with D3 chose the arrangement, and but for magnetic metals and some other magnets set the film's thinning and inner displacements and each slab's far face, which DFT holds as they are. r²SCAN+rVV10 in our DFT code (PAW, 480 eV, dipole correction) relaxed up to 6 Å on each side of the interface, and the same atoms of each slab alone, for up to three pairs of endings. The values are those of the pair with the highest work of separation less the cost of its two cuts, which is the potential's less what the bare slabs gain in DFT. Band edges are those of the unstrained bulk crystals in HSE06, plus any spin–orbit shift, lined up by the atoms' potentials in each slab's middle, and followed to the interface along any field there. The spin–orbit shifts of Sb₂Te₃ are HSE06's own, on that build. They're how far the whole zone's edges move, against the mean potential, when the coupling is turned on. The spin–orbit shifts of In₂Ge₂O₇ are from r²SCAN in VASP.", "check_against_measurements": {"summary": "The valence offsets were compared with published measurements on 103 pairs, whatever face was measured, and the conduction offsets on 40, many of them derived from measured gaps. They were 0.91 and 0.93 eV off (root mean square). Half of the valence offsets were within 0.38 eV, but 19 missed by over 1 eV, and the worst by 3.9 eV. Sorted afterwards, those with a face that is said to be made neutral by a partly filled plane, or with a warning of a field, did no better than predicting no change, and those with a gap of over 6 eV were about 1.2 eV off. The work and the dipole are unchecked. About a fifth of the library was added after this comparison: most of its magnets, ordered alloys and semimetals, every crystal of over 24 atoms, and those with Pr, Nd or a noble gas.", "properties": {"valence offset": {"bar": "missed, with a mean error in a change of 0.92 eV, against a bar of 0.35 and 1.76 for predicting no change", "least_change_taken_as_resolved": "0.95 eV"}, "conduction offset": {"bar": "missed, with a mean error in a change of 0.70 eV, against a bar of 0.35 and 1.42 for predicting no change", "least_change_taken_as_resolved": "0.95 eV"}}}, "known_limit": "Our DFT code often warns that a k-mesh, which is shifted off Γ, lacks the crystal's symmetry. For 107 bulk crystals with that warning, the HSE06 gaps were within 0.1 eV of VASP's. Its effect on the slabs is untested.", "warnings": ["Nothing tests how far the two crystals would react in time, or whether this interface could be grown. Other faces, endings or oxygen contents can give very different values."], "caution": "Some of these results are doubtful; see the notes after them.", "substrate": {"formula": "In2Ge2O7", "space_group": "C2/m", "lattice_lengths_A": [6.693, 8.808, 4.938], "face": "(010)", "cells_in_the_ending": 1, "outer_planes_before_relaxing": "InO₂, Ge₂O₃ at 1.7 Å", "on_the_relaxed_bare_face": "each element's outermost atom lies at a depth of 0.0 Å for O, 0.2 Å for In and 1.5 Å for Ge", "hse06_gap_eV": 3.87, "r2scan_rvv10_gap_without_spin_orbit_coupling_eV": 2.72, "spin_orbit_coupling_included": true, "bare_ionisation_energy_eV": 8.25, "bare_electron_affinity_eV": 4.38}, "film": {"formula": "Sb2Te3", "space_group": "R-3m", "lattice_lengths_A": [4.282, 4.282, 31.137], "face": "(0001)", "cells_in_the_ending": 1, "outer_planes_before_relaxing": "Te, Sb at 1.7 Å", "on_the_relaxed_bare_face": "each element's outermost atom lies at a depth of 0.0 Å for Te and 1.7 Å for Sb", "note": "The lattice lengths are the unstrained crystal's, and the bare levels the strained film's.", "hse06_gap_eV": null, "r2scan_rvv10_gap_without_spin_orbit_coupling_eV": 0.32, "spin_orbit_coupling_included": true, "bare_ionisation_energy_eV": null, "bare_electron_affinity_eV": null}, "fit": "6 cells of Sb₂Te₃(0001) on 3 of In₂Ge₂O₇(010), with [10-10] along [101], in 96.9 Å² and 255 atoms; the film is strained by +2.6% and −0.9% in the plane and −1.0% along its normal", "values": {"valence_offset_eV": null, "conduction_offset_eV": null, "work_of_separation_J_per_m2": 0.51, "shortest_distance_across_A": 2.88, "interface_dipole_eV": -0.8, "alignment": null}, "standard_errors": {}, "definitions": {"valence_offset_eV": "The film's valence edge less the substrate's.", "conduction_offset_eV": "The film's conduction edge less the substrate's.", "work_of_separation_J_per_m2": "The energy to part the interface into two relaxed slabs, with the film still strained.", "shortest_distance_across_A": "The shortest distance between an atom of the substrate and one of the film.", "interface_dipole_eV": "How far joining raises the film's levels against the substrate's, from where a common vacuum level puts them."}, "search": ["the learned potential PET-MAD, with D3's dispersion, relaxed 32 placings, and has a work of separation of 0.46 J/m² for this one", "In₂Ge₂O₇ ends, before relaxing and in one cell of its face, in InO₂, Ge₂O₃ at 1.7 Å", "Sb₂Te₃ ends, before relaxing and in one cell of its face, in Te, Sb at 1.7 Å"], "other_endings": [], "bonding": "shortest distance across 2.88 Å (Te–O, the film's atom first); contacts within 1.17 times their covalent radii and 0.7 Å of both atoms' shortest: Te–In 4.1 per nm² at 2.93–3.22 Å", "structure": {"cell_A": [[3.51, 6.539, 0.0], [-11.305, 6.539, 0.0], [0.0, 0.0, 64.8]], "symbols": "In O O Ge Ge O O O O O In In O O Ge Ge O O O O O In In O O Ge Ge O O O O O In In O O Ge Ge O O O O O In In O O Ge Ge O O O O O In In O O Ge Ge O O O O O In In O O Ge Ge O O O O O In In O O Ge Ge O O O O O In In O O Ge Ge O O O O O In In O O Ge Ge O O O O O In In O O Ge Ge O O O O O In In O O Ge Ge O O O O O In In O O Ge Ge O O O O O In In O O Ge Ge O O O O O In In O O Ge Ge O O O O O In Te Sb Te Sb Te Te Sb Te Sb Te Te Sb Te Sb Te Te Sb Te Sb Te Te Sb Te Sb Te Te Sb Te Sb Te Te Sb Te Sb Te Te Sb Te Sb Te Te Sb Te Sb Te Te Sb Te Sb Te Te Sb Te Sb Te Te Sb Te Sb Te Te Sb Te Sb Te Te Sb Te Sb Te Te Sb Te Sb Te Te Sb Te Sb Te Te Sb Te Sb Te Te Sb Te Sb Te", "substrate_atoms": 165, "positions_from_the_learned_potential_A": [[-5.65, 3.27, 7.05], [-5.65, 8.39, 6.84], [-7.08, 4.69, 6.84], [-7.99, 5.06, 8.3], [-4.74, 8.02, 8.3], [-3.9, 6.54, 7.92], [-5.85, 10.54, 8.6], [-3.37, 9.08, 8.6], [-7.03, 5.07, 9.79], [-5.7, 8.01, 9.79], [-5.65, 3.27, 10.2], [-1.43, 6.54, 11.14], [-6.41, 11.38, 11.43], [-2.82, 8.24, 11.43], [-3.82, 8.27, 12.86], [-5.4, 11.34, 12.86], [-4.61, 9.81, 12.86], [-5.15, 7.13, 12.86], [-7.58, 5.95, 12.86], [-2.85, 8.24, 14.33], [-6.37, 11.38, 14.33], [-1.43, 6.54, 14.57], [-2.14, 9.81, 15.56], [-5.66, 8.11, 15.8], [-7.07, 4.97, 15.8], [-8.04, 5.0, 17.27], [-4.69, 8.07, 17.27], [-3.9, 6.54, 17.27], [-5.86, 10.4, 17.27], [-3.36, 9.22, 17.27], [-7.07, 4.97, 18.73], [-5.66, 8.11, 18.73], [-2.14, 9.81, 18.97], [-1.43, 6.54, 19.97], [-6.37, 11.38, 20.21], [-2.85, 8.24, 20.21], [-3.82, 8.27, 21.67], [-5.4, 11.34, 21.67], [-4.61, 9.81, 21.67], [-5.15, 7.13, 21.67], [-7.58, 5.95, 21.67], [-2.84, 8.24, 23.13], [-6.38, 11.38, 23.12], [-1.44, 6.54, 23.39], [-2.14, 9.8, 24.36], [-5.67, 8.01, 24.74], [-7.01, 5.01, 24.72], [-7.96, 5.03, 26.2], [-4.75, 8.01, 26.24], [-8.64, 6.6, 26.49], [-5.88, 10.58, 25.96], [-3.37, 9.09, 26.01], [-7.1, 4.72, 27.7], [-5.71, 8.36, 27.68], [-2.14, 9.79, 27.6], [-7.08, 9.81, 7.05], [0.71, 1.85, 6.84], [-8.51, 11.22, 6.84], [1.89, 5.06, 8.3], [-9.68, 8.02, 8.3], [-8.84, 6.54, 7.92], [0.51, 4.0, 8.6], [-8.31, 9.08, 8.6], [-8.46, 11.6, 9.79], [0.67, 1.47, 9.79], [-7.08, 9.81, 10.2], [-6.37, 6.54, 11.14], [-0.04, 4.84, 11.43], [-7.75, 8.24, 11.43], [-8.76, 8.27, 12.86], [0.96, 4.81, 12.86], [1.76, 3.27, 12.86], [-10.09, 7.13, 12.86], [2.29, 5.95, 12.86], [-7.79, 8.24, 14.33], [-0.01, 4.84, 14.33], [-6.37, 6.54, 14.57], [-7.08, 9.81, 15.56], [0.71, 1.57, 15.8], [-8.5, 11.5, 15.8], [1.83, 5.0, 17.27], [-9.63, 8.07, 17.27], [-8.84, 6.54, 17.27], [0.5, 3.86, 17.27], [-8.3, 9.22, 17.27], [-8.5, 11.5, 18.73], [0.71, 1.57, 18.73], [-7.08, 9.81, 18.97], [-6.37, 6.54, 19.97], [-0.01, 4.84, 20.21], [-7.79, 8.24, 20.21], [-8.76, 8.27, 21.67], [0.96, 4.81, 21.67], [1.76, 3.27, 21.67], [-10.09, 7.13, 21.67], [2.29, 5.95, 21.67], [-7.75, 8.23, 23.11], [-0.05, 4.84, 23.11], [-6.36, 6.53, 23.38], [-7.06, 9.81, 24.32], [0.72, 1.47, 24.68], [-8.53, 11.58, 24.64], [1.82, 5.06, 26.12], [-9.6, 8.01, 26.14], [0.84, 6.46, 26.45], [0.49, 3.91, 25.94], [-8.28, 9.16, 25.93], [-8.56, 11.38, 27.58], [0.82, 1.75, 27.62], [-7.11, 9.88, 27.53], [-0.71, 3.27, 7.05], [-0.72, 8.39, 6.84], [-2.14, 4.69, 6.84], [-3.05, 5.06, 8.3], [0.19, 8.02, 8.3], [1.04, 6.54, 7.92], [-4.43, 4.0, 8.6], [-1.94, 2.54, 8.6], [-2.09, 5.07, 9.79], [-0.76, 8.01, 9.79], [-0.71, 3.27, 10.2], [-0.0, 0.0, 11.14], [-4.98, 4.84, 11.43], [-1.39, 1.7, 11.43], [-2.39, 1.73, 12.86], [-3.97, 4.81, 12.86], [-3.18, 3.27, 12.86], [-0.21, 7.13, 12.86], [-2.64, 5.95, 12.86], [-1.42, 1.7, 14.33], [-4.95, 4.84, 14.33], [3.51, 6.54, 14.57], [-0.71, 3.27, 15.56], [-0.72, 8.11, 15.8], [-2.13, 4.97, 15.8], [-3.11, 5.0, 17.27], [0.25, 8.07, 17.27], [1.04, 6.54, 17.27], [-4.44, 3.86, 17.27], [-1.93, 2.68, 17.27], [-2.13, 4.97, 18.73], [-0.72, 8.11, 18.73], [-0.71, 3.27, 18.97], [3.51, 6.54, 19.97], [-4.95, 4.84, 20.21], [-1.42, 1.7, 20.21], [-2.39, 1.73, 21.67], [-3.97, 4.81, 21.67], [-3.18, 3.27, 21.67], [-0.21, 7.13, 21.67], [-2.64, 5.95, 21.67], [-1.41, 1.7, 23.12], [-4.96, 4.84, 23.12], [-11.3, 6.54, 23.37], [-0.73, 3.26, 24.33], [-0.77, 8.07, 24.71], [-2.12, 5.06, 24.76], [-3.06, 5.06, 26.25], [0.17, 8.04, 26.19], [-3.92, 6.52, 26.67], [-4.42, 3.95, 26.02], [-1.9, 2.49, 25.97], [-2.11, 4.71, 27.69], [-0.7, 8.31, 27.7], [-0.68, 3.2, 27.54], [-9.09, 8.76, 57.96], [0.93, 4.39, 56.29], [-7.89, 10.89, 54.33], [2.15, 6.49, 52.38], [0.99, 4.3, 50.7], [-7.9, 10.9, 47.7], [-9.06, 8.71, 46.02], [0.96, 4.33, 44.06], [-7.86, 10.85, 42.1], [2.16, 6.48, 40.42], [0.94, 4.36, 37.42], [-7.89, 10.89, 35.74], [-8.98, 8.63, 33.75], [0.8, 4.4, 31.85], [-7.74, 10.64, 30.29], [-1.56, 4.41, 57.96], [-2.84, 6.57, 56.29], [-0.35, 6.53, 54.33], [-1.62, 8.67, 52.38], [-2.78, 6.48, 50.7], [-0.36, 6.54, 47.7], [-1.52, 4.36, 46.02], [-2.81, 6.51, 44.06], [-0.32, 6.49, 42.1], [-1.61, 8.66, 40.42], [-2.83, 6.54, 37.42], [-0.35, 6.54, 35.74], [-1.5, 4.3, 33.77], [-2.74, 6.58, 31.76], [-0.28, 6.45, 30.04], [2.08, 6.59, 57.96], [-2.71, 2.21, 56.29], [-0.22, 2.17, 54.33], [-1.49, 4.31, 52.38], [-2.65, 2.12, 50.7], [-0.23, 2.18, 47.7], [2.12, 6.54, 46.02], [-2.68, 2.15, 44.06], [-0.19, 2.13, 42.1], [-1.48, 4.3, 40.42], [-2.7, 2.18, 37.42], [-0.22, 2.18, 35.74], [2.14, 6.53, 33.77], [-2.72, 2.08, 31.78], [-0.3, 2.15, 30.25], [-5.32, 6.59, 57.96], [-6.61, 8.75, 56.29], [-4.12, 8.71, 54.33], [-5.39, 10.85, 52.38], [-6.55, 8.66, 50.7], [-4.13, 8.72, 47.7], [-5.29, 6.54, 46.02], [-6.57, 8.69, 44.06], [-4.09, 8.67, 42.1], [-5.38, 10.84, 40.42], [-6.6, 8.72, 37.42], [-4.12, 8.71, 35.74], [-5.21, 6.45, 33.84], [-6.57, 8.54, 31.85], [-3.95, 8.63, 30.08], [-1.68, 8.76, 57.96], [-6.48, 4.39, 56.29], [-3.99, 4.35, 54.33], [-5.26, 6.49, 52.38], [-6.42, 4.3, 50.7], [-4.0, 4.36, 47.7], [-1.65, 8.71, 46.02], [-6.44, 4.33, 44.06], [-3.96, 4.31, 42.1], [-5.25, 6.48, 40.42], [-6.47, 4.36, 37.42], [-3.99, 4.36, 35.74], [-1.68, 8.66, 33.82], [-6.34, 4.27, 31.75], [-3.98, 4.31, 30.09], [-5.45, 10.94, 57.96], [-10.25, 6.57, 56.29], [-7.76, 6.53, 54.33], [-9.03, 8.67, 52.38], [-10.19, 6.48, 50.7], [-7.77, 6.54, 47.7], [-5.42, 10.89, 46.02], [-10.21, 6.51, 44.06], [-7.73, 6.49, 42.1], [-9.02, 8.66, 40.42], [-10.24, 6.54, 37.42], [-7.76, 6.54, 35.74], [-5.41, 10.89, 33.79], [-9.98, 6.34, 31.87], [-7.64, 6.44, 30.08]], "relaxed_positions_A": [[-5.65, 3.27, 7.05], [-5.65, 8.39, 6.84], [-7.08, 4.69, 6.84], [-7.99, 5.06, 8.3], [-4.74, 8.02, 8.3], [-3.9, 6.54, 7.92], [-5.85, 10.54, 8.6], [-3.37, 9.08, 8.6], [-7.03, 5.07, 9.79], [-5.7, 8.01, 9.79], [-5.65, 3.27, 10.2], [-1.43, 6.54, 11.14], [-6.41, 11.38, 11.43], [-2.82, 8.24, 11.43], [-3.82, 8.27, 12.86], [-5.4, 11.34, 12.86], [-4.61, 9.81, 12.86], [-5.15, 7.13, 12.86], [-7.58, 5.95, 12.86], [-2.85, 8.24, 14.33], [-6.37, 11.38, 14.33], [-1.43, 6.54, 14.57], [-2.14, 9.81, 15.56], [-5.66, 8.11, 15.8], [-7.07, 4.97, 15.8], [-8.04, 5.0, 17.27], [-4.69, 8.07, 17.27], [-3.9, 6.54, 17.27], [-5.86, 10.4, 17.27], [-3.36, 9.22, 17.27], [-7.07, 4.97, 18.73], [-5.66, 8.11, 18.73], [-2.14, 9.81, 18.97], [-1.43, 6.54, 19.97], [-6.37, 11.38, 20.21], [-2.85, 8.24, 20.21], [-3.82, 8.27, 21.67], [-5.4, 11.34, 21.67], [-4.61, 9.81, 21.67], [-5.15, 7.13, 21.67], [-7.58, 5.95, 21.67], [-2.83, 8.24, 23.12], [-6.38, 11.38, 23.12], [-1.44, 6.54, 23.39], [-2.14, 9.81, 24.37], [-5.66, 8.01, 24.73], [-7.02, 5.01, 24.71], [-7.97, 5.03, 26.2], [-4.74, 8.0, 26.23], [-8.66, 6.59, 26.49], [-5.89, 10.56, 25.96], [-3.36, 9.09, 26.01], [-7.11, 4.71, 27.7], [-5.7, 8.35, 27.67], [-2.15, 9.78, 27.61], [-7.08, 9.81, 7.05], [0.71, 1.85, 6.84], [-8.51, 11.22, 6.84], [1.89, 5.06, 8.3], [-9.68, 8.02, 8.3], [-8.84, 6.54, 7.92], [0.51, 4.0, 8.6], [-8.31, 9.08, 8.6], [-8.46, 11.6, 9.79], [0.67, 1.47, 9.79], [-7.08, 9.81, 10.2], [-6.37, 6.54, 11.14], [-0.04, 4.84, 11.43], [-7.75, 8.24, 11.43], [-8.76, 8.27, 12.86], [0.96, 4.81, 12.86], [1.76, 3.27, 12.86], [-10.09, 7.13, 12.86], [2.29, 5.95, 12.86], [-7.79, 8.24, 14.33], [-0.01, 4.84, 14.33], [-6.37, 6.54, 14.57], [-7.08, 9.81, 15.56], [0.71, 1.57, 15.8], [-8.5, 11.5, 15.8], [1.83, 5.0, 17.27], [-9.63, 8.07, 17.27], [-8.84, 6.54, 17.27], [0.5, 3.86, 17.27], [-8.3, 9.22, 17.27], [-8.5, 11.5, 18.73], [0.71, 1.57, 18.73], [-7.08, 9.81, 18.97], [-6.37, 6.54, 19.97], [-0.01, 4.84, 20.21], [-7.79, 8.24, 20.21], [-8.76, 8.27, 21.67], [0.96, 4.81, 21.67], [1.76, 3.27, 21.67], [-10.09, 7.13, 21.67], [2.29, 5.95, 21.67], [-7.74, 8.24, 23.1], [-0.06, 4.84, 23.1], [-6.36, 6.53, 23.39], [-7.06, 9.81, 24.32], [0.73, 1.47, 24.67], [-8.54, 11.58, 24.63], [1.82, 5.06, 26.11], [-9.6, 8.01, 26.13], [0.87, 6.48, 26.45], [0.48, 3.92, 25.94], [-8.27, 9.15, 25.93], [-8.56, 11.36, 27.57], [0.81, 1.76, 27.6], [-7.11, 9.87, 27.53], [-0.71, 3.27, 7.05], [-0.72, 8.39, 6.84], [-2.14, 4.69, 6.84], [-3.05, 5.06, 8.3], [0.19, 8.02, 8.3], [1.04, 6.54, 7.92], [-4.43, 4.0, 8.6], [-1.94, 2.54, 8.6], [-2.09, 5.07, 9.79], [-0.76, 8.01, 9.79], [-0.71, 3.27, 10.2], [-0.0, 0.0, 11.14], [-4.98, 4.84, 11.43], [-1.39, 1.7, 11.43], [-2.39, 1.73, 12.86], [-3.97, 4.81, 12.86], [-3.18, 3.27, 12.86], [-0.21, 7.13, 12.86], [-2.64, 5.95, 12.86], [-1.42, 1.7, 14.33], [-4.95, 4.84, 14.33], [3.51, 6.54, 14.57], [-0.71, 3.27, 15.56], [-0.72, 8.11, 15.8], [-2.13, 4.97, 15.8], [-3.11, 5.0, 17.27], [0.25, 8.07, 17.27], [1.04, 6.54, 17.27], [-4.44, 3.86, 17.27], [-1.93, 2.68, 17.27], [-2.13, 4.97, 18.73], [-0.72, 8.11, 18.73], [-0.71, 3.27, 18.97], [3.51, 6.54, 19.97], [-4.95, 4.84, 20.21], [-1.42, 1.7, 20.21], [-2.39, 1.73, 21.67], [-3.97, 4.81, 21.67], [-3.18, 3.27, 21.67], [-0.21, 7.13, 21.67], [-2.64, 5.95, 21.67], [-1.4, 1.7, 23.12], [-4.96, 4.83, 23.12], [-11.3, 6.54, 23.37], [-0.73, 3.27, 24.34], [-0.76, 8.07, 24.7], [-2.14, 5.07, 24.74], [-3.06, 5.05, 26.25], [0.17, 8.04, 26.19], [-3.92, 6.52, 26.66], [-4.43, 3.95, 26.02], [-1.91, 2.51, 25.98], [-2.11, 4.71, 27.69], [-0.7, 8.31, 27.69], [-0.68, 3.21, 27.54], [-9.08, 8.78, 57.99], [0.94, 4.41, 56.31], [-7.87, 10.91, 54.35], [2.16, 6.51, 52.4], [1.0, 4.32, 50.72], [-7.89, 10.92, 47.72], [-9.05, 8.74, 46.04], [0.98, 4.35, 44.08], [-7.85, 10.87, 42.12], [2.17, 6.5, 40.44], [0.95, 4.38, 37.44], [-7.88, 10.91, 35.76], [-8.98, 8.64, 33.74], [0.78, 4.43, 31.84], [-7.76, 10.65, 30.28], [-1.54, 4.43, 57.99], [-2.83, 6.59, 56.31], [-0.34, 6.55, 54.35], [-1.61, 8.69, 52.4], [-2.77, 6.5, 50.72], [-0.35, 6.56, 47.72], [-1.51, 4.38, 46.04], [-2.79, 6.53, 44.08], [-0.31, 6.51, 42.12], [-1.6, 8.68, 40.44], [-2.82, 6.56, 37.44], [-0.34, 6.56, 35.76], [-1.5, 4.32, 33.77], [-2.74, 6.62, 31.73], [-0.3, 6.47, 30.01], [2.1, 6.61, 57.99], [-2.7, 2.23, 56.31], [-0.21, 2.19, 54.35], [-1.48, 4.33, 52.4], [-2.64, 2.14, 50.72], [-0.22, 2.2, 47.72], [2.13, 6.56, 46.04], [-2.66, 2.17, 44.08], [-0.18, 2.15, 42.12], [-1.47, 4.32, 40.44], [-2.69, 2.2, 37.44], [-0.21, 2.2, 35.76], [2.14, 6.55, 33.79], [-2.71, 2.11, 31.76], [-0.27, 2.16, 30.25], [-5.31, 6.61, 57.99], [-6.6, 8.77, 56.31], [-4.11, 8.73, 54.35], [-5.38, 10.87, 52.4], [-6.54, 8.68, 50.72], [-4.12, 8.74, 47.72], [-5.28, 6.56, 46.04], [-6.56, 8.71, 44.08], [-4.08, 8.69, 42.12], [-5.37, 10.86, 40.44], [-6.59, 8.74, 37.44], [-4.11, 8.74, 35.76], [-5.2, 6.45, 33.85], [-6.61, 8.55, 31.85], [-3.95, 8.65, 30.03], [-1.67, 8.78, 57.99], [-6.47, 4.41, 56.31], [-3.98, 4.37, 54.35], [-5.25, 6.51, 52.4], [-6.41, 4.32, 50.72], [-3.99, 4.38, 47.72], [-1.64, 8.74, 46.04], [-6.43, 4.35, 44.08], [-3.95, 4.33, 42.12], [-5.24, 6.5, 40.44], [-6.46, 4.38, 37.44], [-3.98, 4.38, 35.76], [-1.66, 8.69, 33.81], [-6.34, 4.27, 31.72], [-3.96, 4.34, 30.06], [-5.44, 10.96, 57.99], [-10.24, 6.59, 56.31], [-7.75, 6.55, 54.35], [-9.02, 8.69, 52.4], [-10.18, 6.5, 50.72], [-7.76, 6.56, 47.72], [-5.41, 10.91, 46.04], [-10.2, 6.53, 44.08], [-7.72, 6.51, 42.12], [-9.01, 8.68, 40.44], [-10.23, 6.56, 37.44], [-7.75, 6.56, 35.76], [-5.4, 10.89, 33.8], [-9.96, 6.34, 31.9], [-7.67, 6.43, 30.06]], "largest_force_eV_per_A": 0.045}, "notes_on_the_results": {"warnings": ["Over the whole zone, and with spin–orbit coupling, HSE06 leaves Sb₂Te₃ next to no gap, so it has no band edges to line up."], "why_null": "Values of hse06_gap_eV, bare_ionisation_energy_eV, bare_electron_affinity_eV, valence_offset_eV, conduction_offset_eV and alignment that aren't known to be sound are left out."}, "run_times": ["structure search with the learned potential PET-MAD and D3 (255 atoms): 709 s on 16 vCPUs (Intel Xeon).", "r²SCAN+rVV10 potentials and edges of a bulk crystal in our DFT code, 2 runs (5 to 11 atoms): 5 to 6 s each on 16 vCPUs (AMD EPYC).", "HSE06 band edges of a bulk crystal in our DFT code, 2 runs (5 to 11 atoms): 10 to 14 s each on 16 vCPUs (AMD EPYC, Intel Xeon).", "r²SCAN+rVV10 relaxation of a slab in our DFT code, 3 runs (90 to 255 atoms): 121 to 2,435 s each on 16 vCPUs (Intel Xeon).", "r²SCAN+rVV10 single point of a slab in our DFT code (255 atoms): 354 s on 60 vCPUs (Intel Xeon).", "r²SCAN+rVV10 single point of a slab in our DFT code, 2 runs (90 to 165 atoms): 195 to 286 s each on 16 vCPUs (Intel Xeon).", "HSE06 band edges of In₂Ge₂O₇, at listed points and over the zone, in our DFT code (11 atoms): 20 s on 16 vCPUs (Intel Xeon).", "HSE06 band edges of Sb₂Te₃, at listed points and over the zone, in our DFT code (5 atoms): 10 s on 16 vCPUs (AMD EPYC).", "HSE06 band edges of Sb₂Te₃ over the zone, without and with spin–orbit coupling, each started from r²SCAN, in our DFT code (5 atoms): 398 s on 16 vCPUs (Intel Xeon)."]}